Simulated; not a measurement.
{"material": "F-43m InSb(110) on P2₁3 OsSi(110)", "family": "junctions of semiconductors and insulators", "design": {"substrate": "OsSi", "film": "InSb", "fit": 1}, "method": "One abrupt interface between two stoichiometric slabs in vacuum, at 0 K, with the film strained to the substrate. Indices are on the axes of each space group's standard setting. Each crystal was relaxed beforehand in r²SCAN+rVV10 in VASP. The learned potential PET-MAD ranked its faces and endings, and with D3 chose the arrangement, and but for magnetic metals and some other magnets set the film's thinning and inner displacements and each slab's far face, which DFT holds as they are. r²SCAN+rVV10 in our DFT code (PAW, 480 eV, dipole correction) relaxed up to 6 Å on each side of the interface, and the same atoms of each slab alone, for up to three pairs of endings. The values are those of the pair with the highest work of separation less the cost of its two cuts, which is the potential's less what the bare slabs gain in DFT. Band edges are those of the unstrained bulk crystals in HSE06, plus any spin–orbit shift from r²SCAN in VASP, lined up by the atoms' potentials in each slab's middle, and followed to the interface along any field there.", "check_against_measurements": {"summary": "The valence offsets were compared with published measurements on 103 pairs, whatever face was measured, and the conduction offsets on 40, many of them derived from measured gaps. They were 0.91 and 0.93 eV off (root mean square). Half of the valence offsets were within 0.38 eV, but 19 missed by over 1 eV, and the worst by 3.9 eV. Sorted afterwards, those with a face that is said to be made neutral by a partly filled plane, or with a warning of a field, did no better than predicting no change, and those with a gap of over 6 eV were about 1.2 eV off. The work and the dipole are unchecked. About a fifth of the library was added after this comparison: most of its magnets, ordered alloys and semimetals, every crystal of over 24 atoms, and those with Pr, Nd or a noble gas.", "properties": {"valence offset": {"bar": "missed, with a mean error in a change of 0.92 eV, against a bar of 0.35 and 1.76 for predicting no change", "least_change_taken_as_resolved": "0.95 eV"}, "conduction offset": {"bar": "missed, with a mean error in a change of 0.70 eV, against a bar of 0.35 and 1.42 for predicting no change", "least_change_taken_as_resolved": "0.95 eV"}}}, "known_limit": "Our DFT code often warns that a k-mesh, which is shifted off Γ, lacks the crystal's symmetry. For 107 bulk crystals with that warning, the HSE06 gaps were within 0.1 eV of VASP's. Its effect on the slabs is untested.", "warnings": ["Nothing tests how far the two crystals would react in time, or whether this interface could be grown. Other faces, endings or oxygen contents can give very different values."], "caution": "Some of these results are doubtful; see the notes after them.", "substrate": {"formula": "OsSi", "space_group": "P2_13", "lattice_lengths_A": [4.744, 4.744, 4.744], "face": "(110)", "cells_in_the_ending": 1, "outer_planes_before_relaxing": "Si, OsSi at 0.6 Å, Os₂ at 1.4 Å, OsSi at 2.3 Å", "on_the_relaxed_bare_face": "each element's outermost atom lies at a depth of 0.0 Å for Si and 0.6 Å for Os", "hse06_gap_eV": 0.79, "r2scan_rvv10_gap_without_spin_orbit_coupling_eV": 0.62, "spin_orbit_coupling_included": true, "bare_ionisation_energy_eV": 5.47, "bare_electron_affinity_eV": 4.67}, "film": {"formula": "InSb", "space_group": "F-43m", "lattice_lengths_A": [6.528, 6.528, 6.528], "face": "(110)", "cells_in_the_ending": 1, "outer_planes_before_relaxing": "InSb, InSb at 2.3 Å", "on_the_relaxed_bare_face": "each element's outermost atom lies at a depth of 0.0 Å for Sb and 0.8 Å for In", "note": "The lattice lengths are the unstrained crystal's, and the bare levels the strained film's.", "hse06_gap_eV": 0.09, "r2scan_rvv10_gap_without_spin_orbit_coupling_eV": 0.09, "spin_orbit_coupling_included": true, "bare_ionisation_energy_eV": 4.68, "bare_electron_affinity_eV": 4.59}, "fit": "1 cell of InSb(110) on 1 of OsSi(110), with [1-10] along [001], in 31.8 Å² and 76 atoms; the film is strained by +2.8% and +2.8% in the plane and −1.9% along its normal", "values": {"valence_offset_eV": -0.6, "conduction_offset_eV": -1.31, "work_of_separation_J_per_m2": 2.0, "shortest_distance_across_A": 2.73, "interface_dipole_eV": -1.39, "alignment": "a broken gap (type III), with the lower conduction edge in InSb and the higher valence edge in OsSi"}, "standard_errors": {"valence_offset_eV": 0.2, "conduction_offset_eV": 0.2, "interface_dipole_eV": 0.2}, "definitions": {"valence_offset_eV": "The film's valence edge less the substrate's.", "conduction_offset_eV": "The film's conduction edge less the substrate's.", "work_of_separation_J_per_m2": "The energy to part the interface into two relaxed slabs, with the film still strained.", "shortest_distance_across_A": "The shortest distance between an atom of the substrate and one of the film.", "interface_dipole_eV": "How far joining raises the film's levels against the substrate's, from where a common vacuum level puts them.", "standard_errors": "Rough allowances for tied endings, a field in a slab, charge in r²SCAN's bands or a semimetal's gap on the k-mesh. They aren't statistical, and leave out the method's own error."}, "search": ["the learned potential PET-MAD, with D3's dispersion, relaxed 32 placings, and has a work of separation of 2.08 J/m² for this one", "OsSi ends, before relaxing and in one cell of its face, in Si, OsSi at 0.6 Å, Os₂ at 1.4 Å, OsSi at 2.3 Å", "InSb ends, before relaxing and in one cell of its face, in InSb, InSb at 2.3 Å"], "other_endings": [], "bonding": "shortest distance across 2.73 Å (In–Os, the film's atom first); contacts within 1.17 times their covalent radii and 0.7 Å of both atoms' shortest: In–Os 6.3 per nm² at 2.73–2.85 Å, Sb–Os 6.3 per nm² at 2.74–2.77 Å, Sb–Si 3.1 per nm² at 2.85 Å, In–Si 3.1 per nm² at 2.95 Å", "structure": {"cell_A": [[4.744, 0.0, 0.0], [0.0, 6.709, 0.0], [0.0, 0.0, 57.6]], "symbols": "Si Os Si Os Os Os Si Si Si Os Si Os Os Os Si Si Si Os Si Os Os Os Si Si Si Os Si Os Os Os Si Si Si Os Si Os Os Os Si Si Si Os Si Os Os Os Si Si Si Os Si Os Os Os Si Si In Sb In Sb In Sb In Sb In Sb In Sb In Sb In Sb In Sb In Sb", "substrate_atoms": 56, "positions_from_the_learned_potential_A": [[2.86, 3.38, 6.51], [0.56, 2.67, 7.07], [1.91, 0.67, 7.13], [1.9, 5.12, 7.88], [4.23, 0.17, 7.84], [2.95, 2.53, 8.74], [4.35, 4.56, 8.47], [0.43, 1.8, 9.28], [2.81, 6.69, 9.75], [0.57, 5.88, 10.35], [1.98, 3.99, 10.36], [1.8, 1.68, 11.2], [4.17, 3.37, 11.19], [2.97, 5.87, 12.01], [4.34, 1.1, 12.01], [0.41, 5.03, 12.59], [2.78, 3.35, 13.11], [0.59, 2.51, 13.69], [1.96, 0.58, 13.69], [1.78, 5.03, 14.53], [4.15, 0.0, 14.53], [2.97, 2.52, 15.37], [4.34, 4.45, 15.37], [0.41, 1.68, 15.95], [2.78, 0.0, 16.47], [0.59, 5.87, 17.05], [1.96, 3.93, 17.05], [1.78, 1.68, 17.88], [4.15, 3.35, 17.89], [2.97, 5.87, 18.72], [4.34, 1.1, 18.72], [0.41, 5.03, 19.3], [2.78, 3.35, 19.82], [0.59, 2.51, 20.4], [1.96, 0.58, 20.4], [1.78, 5.03, 21.24], [4.15, 0.0, 21.24], [2.97, 2.52, 22.08], [4.34, 4.45, 22.08], [0.41, 1.68, 22.66], [2.78, 0.0, 23.18], [0.59, 5.87, 23.76], [1.96, 3.93, 23.76], [1.79, 1.67, 24.59], [4.17, 3.36, 24.57], [2.95, 5.84, 25.42], [4.33, 1.07, 25.39], [0.45, 5.05, 26.03], [2.8, 3.31, 26.5], [0.6, 2.52, 27.04], [1.98, 0.5, 27.15], [1.87, 4.92, 28.02], [4.26, 6.68, 27.9], [2.99, 2.42, 28.76], [4.37, 4.38, 28.56], [0.53, 1.69, 29.26], [0.59, 1.88, 50.3], [2.96, 0.54, 51.09], [2.98, 5.74, 48.67], [0.6, 4.12, 48.6], [0.6, 2.34, 46.36], [2.97, 0.71, 46.36], [2.97, 5.7, 44.09], [0.6, 4.07, 44.1], [0.6, 2.34, 41.83], [2.97, 0.71, 41.83], [2.97, 5.7, 39.57], [0.6, 4.07, 39.57], [0.6, 2.34, 37.3], [2.97, 0.71, 37.3], [2.97, 5.7, 35.04], [0.6, 4.07, 35.04], [0.53, 2.41, 32.75], [2.93, 0.81, 32.89], [2.83, 6.71, 30.21], [2.02, 3.9, 30.68]], "relaxed_positions_A": [[2.86, 3.38, 6.51], [0.56, 2.67, 7.07], [1.91, 0.67, 7.13], [1.9, 5.12, 7.88], [4.23, 0.17, 7.84], [2.95, 2.53, 8.74], [4.35, 4.56, 8.47], [0.43, 1.8, 9.28], [2.81, 6.69, 9.75], [0.57, 5.88, 10.35], [1.98, 3.99, 10.36], [1.8, 1.68, 11.2], [4.17, 3.37, 11.19], [2.97, 5.87, 12.01], [4.34, 1.1, 12.01], [0.41, 5.03, 12.59], [2.78, 3.35, 13.11], [0.59, 2.51, 13.69], [1.96, 0.58, 13.69], [1.78, 5.03, 14.53], [4.15, 0.0, 14.53], [2.97, 2.52, 15.37], [4.34, 4.45, 15.37], [0.41, 1.68, 15.95], [2.78, 0.0, 16.47], [0.59, 5.87, 17.05], [1.96, 3.93, 17.05], [1.78, 1.68, 17.88], [4.15, 3.35, 17.89], [2.97, 5.87, 18.72], [4.34, 1.1, 18.72], [0.41, 5.03, 19.3], [2.78, 3.35, 19.82], [0.59, 2.51, 20.4], [1.96, 0.58, 20.4], [1.78, 5.03, 21.24], [4.15, 0.0, 21.24], [2.97, 2.52, 22.08], [4.34, 4.45, 22.08], [0.41, 1.68, 22.66], [2.78, 0.0, 23.18], [0.59, 5.87, 23.76], [1.96, 3.93, 23.76], [1.78, 1.67, 24.58], [4.15, 3.35, 24.6], [2.94, 5.87, 25.43], [4.34, 1.06, 25.41], [0.4, 5.05, 26.02], [2.79, 3.25, 26.52], [0.58, 2.46, 27.08], [1.96, 0.48, 27.21], [1.81, 4.9, 27.91], [4.19, 6.66, 27.98], [2.96, 2.46, 28.85], [4.37, 4.4, 28.73], [0.51, 1.65, 29.33], [1.05, 2.49, 50.53], [3.42, 1.16, 51.33], [3.43, 6.35, 48.91], [1.06, 4.73, 48.84], [1.05, 2.96, 46.59], [3.43, 1.33, 46.59], [3.43, 6.31, 44.33], [1.05, 4.68, 44.33], [1.05, 2.96, 42.07], [3.43, 1.33, 42.07], [3.43, 6.31, 39.8], [1.05, 4.68, 39.8], [1.05, 2.96, 37.54], [3.43, 1.33, 37.54], [3.43, 6.31, 35.28], [1.05, 4.68, 35.28], [1.05, 2.88, 33.09], [3.44, 1.28, 33.0], [3.01, 6.81, 30.44], [1.76, 4.21, 30.6]], "largest_force_eV_per_A": 0.057}, "notes_on_the_results": {"warnings": ["Alone, the slab of OsSi has states deep in its gap, as a face that isn't fully reconstructed does. Its bare levels, the dipole and the work may therefore be far from a real surface's, and so may the line-up where the crystals hardly bond.", "r²SCAN inverts InSb's bands, at least with spin–orbit coupling, so its shifts are those of its p and s levels at Γ, which were told apart once beforehand. Its edges are less sure for that.", "In r²SCAN's narrower gaps the two crystals' bands overlap, so charge that passes between them may make the offsets too small."]}, "run_times": ["structure search with the learned potential PET-MAD and D3 (76 atoms): 139 s on 16 vCPUs (AMD EPYC).", "r²SCAN+rVV10 potentials and edges of a bulk crystal in our DFT code, 2 runs (2 to 8 atoms): 5 s each on 16 vCPUs (AMD EPYC).", "HSE06 band edges of a bulk crystal in our DFT code, 2 runs (2 to 8 atoms): 6 to 7 s each on 16 vCPUs (AMD EPYC).", "r²SCAN+rVV10 relaxation of a slab in our DFT code, 3 runs (20 to 76 atoms): 43 to 541 s each on 16 vCPUs (AMD EPYC).", "r²SCAN+rVV10 single point of a slab in our DFT code, 3 runs (20 to 76 atoms): 13 to 149 s each on 16 vCPUs (AMD EPYC, Intel Xeon)."]}